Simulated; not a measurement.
{"formula": "Ba2Rh3O9", "space_group": "I23", "property": "orbital make-up of the electronic states", "method": {"name": "r²SCAN, with Löwdin's projections of the states", "program": "our DFT code", "known_error": "In our tests on 61 crystals, our DFT code and VASP agreed within 0.05 eV on a centre and 1 point on a share nine times in ten, but another choice of orbitals often changes a share by 10 to 60% of itself, and typically moves a centre by 0.1 eV, or by 0.3 for an early metal's d and 0.7 for a metal's p."}, "notes": ["Our DFT code projects the states on free atoms' orbitals, made orthogonal by Löwdin's method, and our own script averages over energy, so counts and shares are approximate.", "A shell's centre is the mean energy of the middle 80% of its filled states, over all its element's atoms, and its marks are the means around their 10% and 90% points. Its count includes its share of the bonds, so a formally empty shell has one too.", "What a shell has below the lowest energy that is counted, as in the 2s bands of N, O and F, is left out, so its count can be short.", "Energies are from the Fermi level, and states are counted down to −12 eV, or −17 for Ba 5p. A shell may have gaps between its marks, so its centre is a mean and needn't be a level. Weight in a distant band can pull a mark far out, and the centre too.", "Densities of states are of both spins, and are converged to about 5%, except beside narrow peaks and in dips. Those at the Fermi level are averaged over about 0.1 eV, so beside a steep edge they take in its tail.", "The rest of the states lies in shells that aren't named, such as most elements' outer s, or in no orbital, as between the atoms. Most metals' empty p shells aren't projected on, so their neighbours' counts and shares take in part of that weight.", "The empty d shell of Ba is projected on for the shares, and not for the counts.", "The d shell of Ba is wide enough to take in part of the neighbours' states, so its weight at the Fermi level can be too high.", "These states are calculated without spin–orbit coupling, which would split Ba 5p.", "The remaining notes are on the crystal's structure and ground state.", "Without a U, r²SCAN can turn an insulating oxide or halide with moments into a metal.", "r²SCAN can give a metal moments that are too large, or that the real one lacks, and can choose the wrong order."], "caution": "The crystal's structure or ground state is in some doubt; see the notes after the results.", "structure": {"cell": {"a": 9.4}, "sites": [["Ba", "8c", 0.188, 0.188, 0.188], ["Rh", "12e", 0.342, 0.5, 0], ["O", "12d", 0.3643, 0, 0], ["O", "24f", 0.0219, 0.3401, 0.7099]], "relaxed_in": "r²SCAN", "starting_structure": "a guess, made by putting other elements into another crystal's structure, and relaxing or resizing it with learned potentials"}, "values": {"filled_shells": {"Ba 5p": {"electrons_per_atom": 5.9, "centre_eV": -11.27, "lower_mark_eV": -11.5, "upper_mark_eV": -9.7}, "Rh 4d": {"electrons_per_atom": 6.8, "centre_eV": -3.8, "lower_mark_eV": -6.5, "upper_mark_eV": -0.5}, "O 2p": {"electrons_per_atom": 4.9, "centre_eV": -3.35, "lower_mark_eV": -6.2, "upper_mark_eV": -1.0}}, "states_at_the_fermi_level_per_eV_per_atom": 0.4, "mean_states_per_eV_per_atom_in_ranges_from_the_fermi_level": {"−1.5 to 0 eV": 0.65, "−0.3 to 0 eV": 0.53, "0 to 0.3 eV": 0.41, "0 to 1.5 eV": 0.24}, "shares_at_the_fermi_level_percent": {"Rh 4d": 49, "O 2p": 47, "Ba 5d": 2, "the rest": 2}, "states_at_the_fermi_level_per_eV_per_atom_of_its_element": {"Ba 5d": 0.051, "Rh 4d": 0.9, "O 2p": 0.29}}, "ground_state": {"method": "r²SCAN", "program": "our DFT code", "energy_above_hull_meV_per_atom": 10, "magnetic_order": "ferromagnetic", "kind_of_order_is_decided_in_this_method": false}, "notes_on_the_results": {"notes": ["Within 1.5 eV of the Fermi level the density of states, per eV and atom and averaged over about 0.1 eV, is highest (0.80) at −0.70 eV. It stays above half of that from −1.03 to −0.08 eV. Within 1.5 eV of the Fermi level it is lowest (0.000) at the upper end of that range.", "The remaining notes are on the crystal's structure and ground state.", "The magnetic order is undecided, since the lowest states are too close to rank with confidence.", "The ground state leaves out spin–orbit coupling, which is strong on Rh, and can change or remove the moments, and with them the order and any gap."]}, "run_times": {"this_property": ["Our DFT code, r²SCAN single point with density of states, 2 runs (28 atoms, 6×6×6 k-mesh, 10×10×10 k-mesh for the density of states, spin-polarised): 2.8 to 3.0 min each on 16 vCPUs (AMD EPYC).", "Of these, the runs added for the analysis of the shells (methods run: r²SCAN) used 49 vCPU-minutes.", "Of these, the runs added for the analysis of the Fermi level (methods run: r²SCAN) used 44 vCPU-minutes.", "A calculation may also rest on runs that weren't added for it."]}}